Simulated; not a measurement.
{"property": "local vibrational modes of a defect", "host": "crystalline InGaZnO₄, with Ga and Zn ordered in rows", "formula": "InGaZnO4", "defect": "an interstitial O", "symbol": "O_i", "charge": "+1", "space_group_of_the_host": "P2/m", "series": ["Local modes of an interstitial atom in crystalline InGaZnO₄, with Ga and Zn ordered in rows", "Local modes of O_i in crystalline InGaZnO₄, with Ga and Zn ordered in rows, by charge", "Local modes of O_i(+1) across hosts"], "method": "Every value is calculated by DFT, and not measured, in the plane-wave PAW program VASP 6.6.1, and is in the meta-GGA r²SCAN unless it's under another method's name. The cell has 84 sites, on the lattice of r²SCAN in our DFT code, with one mean-value k-point, a cutoff of 500 eV and the PAW files Ga_d_GW, In_d, O_GW_new and Zn_GW. Its charge has a uniform background, and its forces no correction for that. Each run began with a rough one in PBEsol, from neutral atoms, whose mismatch in charge can set off a BRMIX warning there. The form and spin that it starts from were the lowest at this charge in HSE06, in a search of many sites, shapes and spins in our DFT code, on an earlier build, in which this charge is stable for some Fermi levels. That leaves out states whose carrier spreads into the host's bands. Such a search misses a lower form in about 4% of cases. r²SCAN relaxed that start, and moved the light atom (O#1) by ±0.02 Å along three axes. The other force constants began as the perfect supercell's in r²SCAN, with guessed springs for new bonds. Those that a local mode needs were then calculated, by further moves along it, until at least 95% of it lay along calculated moves. That analysis is by our own code. To compare methods, the screened hybrid HSE06 and the GGAs PBEsol and RPBE were each set to relax the defect in that cell, and to move it there along the highest of those modes, up to three (only the highest of a degenerate set), allowing for a small change in their shape. All keep that one lattice. Each method's own would change its values. There is no dispersion term, spin–orbit coupling, temperature or zero-point expansion of the lattice.", "lab_check": "For modes of heavier atoms, r²SCAN passed a check against 45 measured lines in semiconductors, with none in an oxide. It found no mode for one. Its harmonic values of the rest were 2.0% off on average and 9% at worst, and its changes between defects in one host were 8% off, with the right sign in 269 of the 270 that were over 3%. HSE06 was about 2% off, and PBEsol and RPBE 3 to 4% too low. Over both H and heavier atoms, 45 isotope shifts were 4.6% off. Most of the measured lines were read in abstracts, reviews and tables, and no mode in a gap of the host's bands was among them.", "known_error": "In 95 defects in oxides, nitrides and other crystals with wide gaps, a cell of about twice this size changed local modes by 0.5% on average and 2.6% at most, but for one that relaxed otherwise. A 2×2×2 k-mesh changed those of about 120 defects by 0.2% on average and 3% at most. Harder PAW files at 950 eV changed 115 defects' modes by 0.5% on average and 7% at most. Moving every atom changed three defects' by at most 0.2%. A mode near a band's edge can count as local in one cell and not in another, and one can be missed if it's weakly localised, above all in a gap, or if it lies mostly on a displaced neighbour. Under 1,000 cm⁻¹ HSE06's values, which come from its forces, are now and then rough. ", "definitions": "A local mode here lies outside the perfect crystal's phonon bands (over 1% above their top, or in a gap and 2.5% clear of them), and has at least 30% of its kinetic energy on the light atoms and their neighbours. The defect's other atoms may have modes of their own, which are given apart, and only where they were calculated and lie over 2% above the bands. The point group is that of the atoms within about 3 Å of the defect, to 0.05 Å. Modes that it makes degenerate are given as one, at their mean, since the cell's shape and its k-points can split them, and can lower the point group too. Wavenumbers are harmonic unless they're called anharmonic, and are for each element's commonest isotope. Whether a mode shows in infrared absorption or Raman scattering isn't calculated. A light atom's force constants and own wavenumbers are with every other atom held, along its three principal axes, and aren't lines of a spectrum. Its quartiles are those of the wavenumbers among which its kinetic energy along that axis is shared once all atoms move. Inside the host's bands these are rough, since they rest mostly on the perfect crystal's force constants, and are no sharp lines. A small v is a vacancy.", "notes": ["In the search this charge was not stable in r²SCAN, so it may not occur in equilibrium.", "In r²SCAN an empty level lies only 0.23 eV above a filled one of the same spin, which can soften its modes too much.", "In the run with a net spin of 3 μB the energy stopped changing before the density was self-consistent, so that energy is rough.", "PBEsol has no values, as its electrons didn't keep one state with a gap."], "structure_in_r²SCAN": {"shape": "One O lies 0.72 Å from a 4-fold site of O, with 1 O at 1.34 Å and 2 In at 2.23 to 2.24 Å. Of the host's other atoms, these have drawn apart: O–In from 2.21 to 2.97 Å.", "point_group": "C1, but within 0.15 Å of Cs", "atoms_Å": {"O#1": "0.000 0.000 0.000", "O#2": "-1.102 -0.626 0.443", "In#3": "-0.560 1.659 -1.378", "In#4": "1.190 -1.357 -1.321"}, "largest_force_left_eV/Å": 0.005}, "electrons_in_r²SCAN": {"net_spin_μB": 1, "moments_in_the_atoms'_spheres_μB": {"O#1": 0.34, "O#2": 0.35}, "least_gap_within_one_spin_at_the_k_point_eV": 0.23, "energies_of_other_net_spins_above_it_unrelaxed_eV": {"3 μB": 2.93}}, "top_of_the_host's_phonon_bands_in_r²SCAN": "697 cm⁻¹, from the force constants of a perfect cell of 168 sites. Those lack the long-range field of the longest longitudinal optical waves, which may lie higher, or in a gap. Without that field a gap among the optical bands can also close, and a mode in it then isn't listed.", "local_modes": [{"r²SCAN_wavenumber_cm⁻¹": 1070, "degeneracy": 1, "lies": "53% above the host's phonon bands", "motion": "It mainly stretches O#2–O#1.", "shares_of_its_kinetic_energy": {"O#1": 0.49, "O#2": 0.49}, "moves_for_a_longest_of_1": {"O#1": "0.81 0.47 -0.35", "O#2": "-0.81 -0.46 0.33"}, "changes_of_bonds_with_those_moves": {"O#1–O#2": 1.99, "O#1–In#3": -0.35, "O#1–In#4": -0.35}, "isotopes_in_r²SCAN": [{"change": "¹⁸O in place of ¹⁶O at O#1", "wavenumber_cm⁻¹": 1040, "shift_cm⁻¹": -29.6}, {"change": "¹⁸O in place of ¹⁶O at O#2", "wavenumber_cm⁻¹": 1041, "shift_cm⁻¹": -29.2}], "by_method_cm⁻¹": {"r²SCAN": 1070, "HSE06": 1318, "RPBE": 935}, "methods'_range_as_%_of_their_mean": 34.6}], "light_atoms_in_r²SCAN": [{"atom": "O#1", "neighbours_Å": {"O#2": 1.343, "In#3": 2.228, "In#4": 2.237}, "principal_axes": [{"axis": "-0.80 -0.46 0.40", "force_constant_eV/Å²": 35.6, "own_wavenumber_cm⁻¹": 778, "quartiles_cm⁻¹": [250, 560, 1070]}, {"axis": "-0.51 0.86 -0.04", "force_constant_eV/Å²": 6.01, "own_wavenumber_cm⁻¹": 320, "quartiles_cm⁻¹": [300, 320, 330]}, {"axis": "0.32 0.24 0.92", "force_constant_eV/Å²": 4.89, "own_wavenumber_cm⁻¹": 288, "quartiles_cm⁻¹": [190, 260, 330]}]}], "bonds_by_method_Å": {"O#1–O#2": {"r²SCAN": 1.343, "HSE06": 1.3, "RPBE": 1.404}}, "host_crystal": {"primitive_cell_Å": ["6.6346 0.0248 0.0275", "-1.6479 2.8543 0.0000", "1.6985 0.9806 8.6074"], "supercell_matrices": {"84 sites": [[1, 2, -1], [0, -2, -1], [-1, 2, 0]]}}, "run_times": ["r²SCAN relaxation, force constants and local modes, in VASP, in the small cell (85 atoms): 5,122 s on 16 vCPUs (AMD EPYC).", "HSE06 relaxation and displacements, in VASP, in the small cell (85 atoms): 7,795 s on 32 vCPUs (AMD EPYC).", "PBEsol relaxation and displacements, in VASP, in the small cell (85 atoms): 2,991 s on 16 vCPUs (AMD EPYC).", "RPBE relaxation and displacements, in VASP, in the small cell (85 atoms): 3,267 s on 16 vCPUs (AMD EPYC).", "r²SCAN single point at another spin, in VASP, in the small cell (85 atoms): 933 s on 16 vCPUs (Intel Xeon)."]}